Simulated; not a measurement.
{"formula": "PdSiTe3", "space_group": "C2/m", "property": "effective masses", "method": {"name": "r²SCAN+rVV10 without spin–orbit coupling or phonons, as the bare bands' conductivity masses, averaged over each edge's carriers at 300 K", "program": "The DFT code and BoltzTraP2 26.3.1", "known_error": "In our tests against HSE06 with spin–orbit coupling, r²SCAN's mean masses were 8% off for the electrons of 12 semiconductors and 13% off for the holes of nine, which were mostly too light."}, "notes": ["A carrier's mass is the harmonic mean over directions.", "The distance to the next band is the least at one k-point, among the states within 0.1 eV of the edge.", "Spin–orbit coupling on its heavy atoms can change the masses markedly.", "Coordinates of k are in the reciprocal axes of the conventional cell.", "The remaining notes are on the crystal's structure and ground state.", "Without spin–orbit coupling, a narrow gap in r²SCAN+rVV10 of a compound of Sb, Te, Hg or Tl can be too wide as well as too narrow."], "caution": "Some of these results are doubtful; see the notes after them.", "values": {"electron_mass_mₑ": 0.35, "electron_masses_by_direction_mₑ": {"at 9° from the normal to the ab plane": 0.25, "along b": 0.27, "at 9° from a": 1.1}, "electron_density_of_states_mass_mₑ": 0.65, "effective_density_of_conduction_states_at_300_K_per_cm3": 1.3e+19, "conduction_bottom_at": "near k = (0, 0.22, 0.5)", "distance_to_the_next_conduction_band_eV": 0.14, "hole_mass_mₑ": 0.95, "hole_masses_by_direction_mₑ": {"at 16° from [101]": 0.46, "along b": 2.0, "at 10° from [10−1]": 2.1}, "hole_density_of_states_mass_mₑ": 1.4, "effective_density_of_valence_states_at_300_K_per_cm3": 4.2e+19, "valence_top_at": "zone-boundary point k = (0, 0, 0.5)", "distance_to_the_next_valence_band_eV": 0.17}, "structure": {"cell": {"a": 15.757, "b": 3.89, "c": 10.029, "beta": 104.39}, "sites": [["Pd", "4i", 0.1143, 0, 0.4699], ["Si", "4i", 0.4118, 0, 0.1977], ["Te", "4i", 0.131, 0, 0.9677], ["Te", "4i", 0.3143, 0, 0.3628], ["Te", "4i", 0.424, 0, 0.7095]], "relaxed_in": "r²SCAN+rVV10", "starting_structure": "a guess, made by putting other elements into a structure that a learned potential had relaxed, and scaling its cell"}, "ground_state": {"method": "r²SCAN+rVV10", "program": "dft", "energy_above_hull_meV_per_atom": 75, "magnetic_order": "none"}, "notes_on_the_results": {"notes": ["HSE06 puts the valence top at Γ, so the holes' masses may differ from these.", "The remaining notes are on the crystal's structure and ground state.", "The crystal's relaxation moved far from the starting structure."]}, "run_times": {"this_property": ["r²SCAN+rVV10 single point with band energies, 6 runs (10 atoms, 96 k-points): from 11 s (bands at 60 k-points) to 25 s (bands at 280 k-points) on 16 vCPUs (AMD EPYC), summing to 1.9 min.", "r²SCAN+rVV10 single point with band energies (10 atoms, 96 k-points, bands at 1 k-point): 19 s on 4 vCPUs (AMD EPYC).", "BoltzTraP2, band interpolation and Boltzmann transport (10 atoms, 7 bands, 664 irreducible k-points): 26 s on 4 vCPUs (AMD EPYC).", "Together these used 34 vCPU-minutes."]}}